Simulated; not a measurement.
{"formula": "AgInGa4Te8", "space_group": "C2", "property": "infrared spectrum", "method": {"name": "r²SCAN+rVV10, from the harmonic vibrations at Γ and the Born charges, with the response to a field in r²SCAN", "program": "dft", "known_error": "In our tests of r²SCAN on 200 measured infrared and Raman lines of 41 crystals, half of the frequencies were within 1.6% and nine in ten within 7%, soft ones worst, but no intensity was compared with a measurement."}, "notes": ["By symmetry, the optical modes are 18A + 21B, seen in both Raman and infrared spectra.", "Only a few kinds of bond are examined in naming a mode's motion, so it may also stretch others.", "The lines are at their harmonic, transverse frequencies. Stability away from Γ wasn't calculated. Intensities are areas, averaged over directions and for a mole of the formula as it's written. A relative one has the largest as 100. Brackets give the direction of the field that is absorbed. Only the main shares of the kinetic energy are given.", "The values leave out spin–orbit coupling.", "The remaining notes are on the crystal's structure and ground state.", "r²SCAN+rVV10 puts Cu's and Ag's filled d levels too high, so such a compound's gap is typically 0.6 to 1.1 eV too narrow, and can close.", "With spin–orbit coupling a gap in r²SCAN+rVV10 is usually too narrow, so it needn't be nearer the real one than the gap without."], "structure": {"cell": {"a": 8.652, "b": 11.828, "c": 8.65, "beta": 90.25}, "sites": [["Ag", "2a", 0, 0, 0], ["In", "2b", 0, 0.5052, 0.5], ["Ga", "2a", 0, 0.5145, 0], ["Ga", "2b", 0, 0.99, 0.5], ["Ga", "4c", 0.2379, 0.7528, 0.2463], ["Te", "4c", 0.0079, 0.366, 0.2352], ["Te", "4c", 0.0204, 0.8635, 0.7429], ["Te", "4c", 0.2319, 0.1395, 0.4861], ["Te", "4c", 0.2452, 0.6398, 0.9879]], "relaxed_in": "r²SCAN+rVV10", "starting_structure": "a guess, made by putting other elements into another crystal's structure, and relaxing or resizing it with learned potentials"}, "values": {"infrared_active_lines": 39, "strongest_line_cm-1": 162, "its_intensity_km_per_mol": 356, "total_intensity_km_per_mol": 2005, "highest_polar_longitudinal_frequency_cm-1": 232, "lines": [{"frequency_cm-1": 31, "symmetry": "A (∥ b)", "relative_intensity": 0, "raman_active": true, "kinetic_energy": "Te 61%, Ga 18%"}, {"frequency_cm-1": 35, "symmetry": "B (⊥ b)", "relative_intensity": 0, "raman_active": true, "kinetic_energy": "Te 51%, Ag 28%"}, {"frequency_cm-1": 40, "symmetry": "B (⊥ b)", "relative_intensity": 0, "raman_active": true, "kinetic_energy": "Te 51%, Ag 37%"}, {"frequency_cm-1": 41, "symmetry": "A (∥ b)", "relative_intensity": 0, "raman_active": true, "kinetic_energy": "Te 78%, Ga 21%"}, {"frequency_cm-1": 46, "symmetry": "B (⊥ b)", "relative_intensity": 0, "raman_active": true, "kinetic_energy": "Te 67%, Ga 27%"}, {"frequency_cm-1": 52, "symmetry": "A (∥ b)", "relative_intensity": 0, "raman_active": true, "kinetic_energy": "Te 74%"}, {"frequency_cm-1": 52, "symmetry": "B (⊥ b)", "relative_intensity": 2, "raman_active": true, "kinetic_energy": "Te 62%, In 17%"}, {"frequency_cm-1": 54, "symmetry": "B (⊥ b)", "relative_intensity": 2, "raman_active": true, "kinetic_energy": "Te 61%, In 25%"}, {"frequency_cm-1": 65, "symmetry": "A (∥ b)", "relative_intensity": 0, "raman_active": true, "kinetic_energy": "Te 52%, Ag 24%, Ga 20%"}, {"frequency_cm-1": 68, "symmetry": "A (∥ b)", "relative_intensity": 0, "raman_active": true, "kinetic_energy": "Te 54%, In 27%, Ga 19%"}, {"frequency_cm-1": 69, "symmetry": "B (⊥ b)", "relative_intensity": 0, "raman_active": true, "kinetic_energy": "Te 66%, Ga 27%"}, {"frequency_cm-1": 73, "symmetry": "B (⊥ b)", "relative_intensity": 0, "raman_active": true, "kinetic_energy": "Te 64%, Ga 31%"}, {"frequency_cm-1": 78, "symmetry": "B (⊥ b)", "relative_intensity": 0, "raman_active": true, "kinetic_energy": "Te 67%, Ga 24%"}, {"frequency_cm-1": 92, "symmetry": "A (∥ b)", "relative_intensity": 7, "raman_active": true, "kinetic_energy": "Te 75%, Ga 24%"}, {"frequency_cm-1": 96, "symmetry": "B (⊥ b)", "relative_intensity": 1, "raman_active": true, "kinetic_energy": "Te 79%, Ga 20%"}, {"frequency_cm-1": 101, "symmetry": "A (∥ b)", "relative_intensity": 0, "raman_active": true, "kinetic_energy": "Te 100%"}, {"frequency_cm-1": 118, "symmetry": "A (∥ b)", "relative_intensity": 0, "raman_active": true, "kinetic_energy": "Te 87%"}, {"frequency_cm-1": 124, "symmetry": "B (⊥ b)", "relative_intensity": 3, "raman_active": true, "kinetic_energy": "Te 65%, Ag 31%", "motion": "stretches Ag–Te"}, {"frequency_cm-1": 127, "symmetry": "B (⊥ b)", "relative_intensity": 5, "raman_active": true, "kinetic_energy": "Te 55%, Ag 42%", "motion": "stretches Ag–Te"}, {"frequency_cm-1": 129, "symmetry": "A (∥ b)", "relative_intensity": 1, "raman_active": true, "kinetic_energy": "Te 92%"}, {"frequency_cm-1": 133, "symmetry": "A (∥ b)", "relative_intensity": 4, "raman_active": true, "kinetic_energy": "Te 86%"}, {"frequency_cm-1": 134, "symmetry": "B (⊥ b)", "relative_intensity": 4, "raman_active": true, "kinetic_energy": "Te 73%, Ag 23%", "motion": "stretches Ag–Te"}, {"frequency_cm-1": 139, "symmetry": "A (∥ b)", "relative_intensity": 0, "raman_active": true, "kinetic_energy": "Te 99%"}, {"frequency_cm-1": 146, "symmetry": "A (∥ b)", "relative_intensity": 11, "raman_active": true, "kinetic_energy": "Te 74%, Ag 21%", "motion": "stretches Ag–Te"}, {"frequency_cm-1": 160, "symmetry": "B (⊥ b)", "relative_intensity": 29, "raman_active": true, "kinetic_energy": "In 53%, Te 46%"}, {"frequency_cm-1": 161, "symmetry": "B (⊥ b)", "relative_intensity": 47, "raman_active": true, "kinetic_energy": "Te 45%, In 32%, Ga 23%"}, {"frequency_cm-1": 162, "symmetry": "A (∥ b)", "relative_intensity": 100, "raman_active": true, "kinetic_energy": "Ga 50%, Te 43%", "motion": "stretches Ga–Te"}, {"frequency_cm-1": 166, "symmetry": "B (⊥ b)", "relative_intensity": 30, "raman_active": true, "kinetic_energy": "Te 44%, Ga 36%, In 19%", "motion": "stretches Ga–Te"}, {"frequency_cm-1": 169, "symmetry": "B (⊥ b)", "relative_intensity": 8, "raman_active": true, "kinetic_energy": "Ga 67%, Te 29%", "motion": "stretches Ga–Te"}, {"frequency_cm-1": 175, "symmetry": "A (∥ b)", "relative_intensity": 0, "raman_active": true, "kinetic_energy": "Te 45%, In 40%"}, {"frequency_cm-1": 176, "symmetry": "B (⊥ b)", "relative_intensity": 47, "raman_active": true, "kinetic_energy": "Ga 72%, Te 25%", "motion": "stretches Ga–Te"}, {"frequency_cm-1": 200, "symmetry": "A (∥ b)", "relative_intensity": 4, "raman_active": true, "kinetic_energy": "Ga 66%, Te 33%", "motion": "stretches Ga–Te"}, {"frequency_cm-1": 203, "symmetry": "B (⊥ b)", "relative_intensity": 70, "raman_active": true, "kinetic_energy": "Ga 70%, Te 30%", "motion": "stretches Ga–Te"}, {"frequency_cm-1": 211, "symmetry": "B (⊥ b)", "relative_intensity": 34, "raman_active": true, "kinetic_energy": "Ga 66%, Te 34%", "motion": "stretches Ga–Te"}, {"frequency_cm-1": 213, "symmetry": "A (∥ b)", "relative_intensity": 59, "raman_active": true, "kinetic_energy": "Ga 71%, Te 28%", "motion": "stretches Ga–Te"}, {"frequency_cm-1": 218, "symmetry": "A (∥ b)", "relative_intensity": 13, "raman_active": true, "kinetic_energy": "Ga 71%, Te 28%", "motion": "stretches Ga–Te"}, {"frequency_cm-1": 223, "symmetry": "A (∥ b)", "relative_intensity": 0, "raman_active": true, "kinetic_energy": "Ga 76%, Te 24%", "motion": "stretches Ga–Te"}, {"frequency_cm-1": 223, "symmetry": "B (⊥ b)", "relative_intensity": 30, "raman_active": true, "kinetic_energy": "Ga 71%, Te 29%", "motion": "stretches Ga–Te"}, {"frequency_cm-1": 224, "symmetry": "B (⊥ b)", "relative_intensity": 51, "raman_active": true, "kinetic_energy": "Ga 76%, Te 24%", "motion": "stretches Ga–Te"}]}, "ground_state": {"method": "r²SCAN+rVV10", "program": "dft", "energy_above_hull_meV_per_atom": 0, "magnetic_order": "none"}, "notes_on_the_results": {"notes": ["The Born charges, as means over directions and each element's atoms, are 0.94 for Ag, 2.77 for In, 2.57 for Ga and −1.75 for Te. A line's dipole needn't follow from the mean Born charges, since their principal values run from −2.51 to −0.75 for Te."]}, "run_times": {"this_property": ["r²SCAN+rVV10 finite-difference Γ-point phonons with their ground state (14 atoms, 96 k-points): 6.6 min on 16 vCPUs (AMD EPYC).", "r²SCAN DFPT permittivity and Born charges with their ground state (14 atoms, 96 k-points, further k-points of its own for the field's response): 12 min on 16 vCPUs (Intel Xeon).", "Together these used 5.1 vCPU-hours."]}}